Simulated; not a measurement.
{"series": "Zn clusters on monolayer 1T-HfS₂", "what_changes": "the number of atoms", "about": "These values are gathered from the members' own records, and the series may have further members that aren't given here. A pair of members is compared in the methods that have both. The methods disagree on it if two put it in opposite orders, each by more than any stated margin, and it's otherwise too close to tell if one is within that margin. Signs are counted likewise. A percentage is null where the mean size is within the margin. Agreement between methods doesn't show that they're right.", "quantities": [{"quantity": "heaped less flat, for the whole cluster (positive if flat is lower), in eV", "methods_and_checks": ["Slab DFT in our DFT code, on the lowest flat and heaped clusters that a search with learned potentials and DFT found. Each semilocal method relaxed those, and any hybrid's or VASP's values are single points. A positive binding is a gain. One that breaks or much stretches a bond of the slab counts as reacted, and is used only where no other was found, or where most clusters react. A cluster is heaped if an atom sits on top of others, or stands over 1.2 Å above one and clearly further from the slab, so an upright one counts. Any other is called flat, and can be tilted, puckered or even three-dimensional. Either may be a saddle. This method missed our own marks against measurements. In r²SCAN+rVV10, dimers' binding on metals had a median error of 47% (0.09 eV; always guessing the measured median gives 34%), too strong in 6 of 14, with the right sign in 10 of 11 changes over 0.1 eV. Lone atoms' binding, nearly all on metals, had a median error of 26% (0.53 eV; always guessing the measured median gives 15%), too strong in 21 of 26, with the right sign in 48 of 62 changes over 0.1 eV. Whether the flat cluster of six is the lower gave the observed wetting in 50 of 59 pairs, and wrongly said 'wets' in 9 and 'does not wet' in 0, while guessing that metals alone are wetted gets 50. No nitride, silica or passivated face was among these. The search can miss a form's lowest cluster, and the slab, its mesh or a sheet's cell can be too small. A search of twice the effort from another seed, on 25 random pairs whose surface mostly stays intact, ended over 0.1 eV lower for 8 of 129 structures and as much higher for 1 (by at most 1.2 eV, or 11% of that one's binding against free atoms). It found 6 forms that the first hadn't, and missed 3. With a denser mesh (and a metal one layer thicker) or a wider sheet, the binding per atom of 12 clusters of four against free atoms moved by at most 0.09 eV (2%). Heaped less flat moved by at most 0.11 eV (10% of its mean size), but for one case whose new search missed the lowest heap, by 2.0 eV."], "members": [{"member": "2 atoms", "note": "Its own record lists doubts.", "r²SCAN+rVV10": -0.05, "PBEsol": 0.01, "rev-vdW-DF2": 0.13, "HSE06+D3(BJ)": 0.05}, {"member": "3 atoms", "note": "Its flat form's atoms differ in height by 1.0 Å, so that form isn't a level layer. Its heaped form is an upright chain, and not a compact mound. Its own record lists doubts.", "r²SCAN+rVV10": 0.87, "PBEsol": 0.91, "rev-vdW-DF2": 0.65}, {"member": "4 atoms", "note": "Its own record lists doubts.", "r²SCAN+rVV10": 0.49, "PBEsol": 0.35, "rev-vdW-DF2": 0.33, "HSE06+D3(BJ)": 0.48}, {"member": "5 atoms", "note": "Its own record lists doubts.", "r²SCAN+rVV10": 0.3, "PBEsol": 0.26, "rev-vdW-DF2": 0.38}, {"member": "6 atoms", "note": "Its own record lists doubts.", "r²SCAN+rVV10": 0.4, "PBEsol": 0.29, "rev-vdW-DF2": 0.46, "HSE06+D3(BJ)": 0.43}], "agreement": {"margin": 0.05, "all methods": {"on_each_member's_sign": {"agree": 4, "disagree": 0, "too_close_to_tell": 1}, "on_each_pair's_order": {"agree": 7, "disagree": 1, "too_close_to_tell": 2}}, "PBEsol against r²SCAN+rVV10": {"on_each_member's_sign": {"agree": 4, "disagree": 0, "too_close_to_tell": 1}, "on_each_pair's_order": {"agree": 9, "disagree": 0, "too_close_to_tell": 1}, "mean_difference": -0.038, "mean_absolute_difference_as_percent_of_the_mean_size": 18.5, "mean_absolute_difference_in_changes_between_members_as_percent_of_their_mean_size": 27.1}, "rev-vdW-DF2 against r²SCAN+rVV10": {"on_each_member's_sign": {"agree": 4, "disagree": 0, "too_close_to_tell": 1}, "on_each_pair's_order": {"agree": 8, "disagree": 1, "too_close_to_tell": 1}, "mean_difference": -0.012, "mean_absolute_difference_as_percent_of_the_mean_size": 33.2, "mean_absolute_difference_in_changes_between_members_as_percent_of_their_mean_size": 51.2}, "HSE06+D3(BJ) against r²SCAN+rVV10": {"on_each_member's_sign": {"agree": 2, "disagree": 0, "too_close_to_tell": 1}, "on_each_pair's_order": {"agree": 2, "disagree": 0, "too_close_to_tell": 1}, "mean_difference": 0.04, "mean_absolute_difference_as_percent_of_the_mean_size": 14.9, "mean_absolute_difference_in_changes_between_members_as_percent_of_their_mean_size": 20.4}}}, {"quantity": "binding of the last atom, against a lone adatom, in eV", "methods_and_checks": ["Slab DFT in our DFT code, on the lowest flat and heaped clusters that a search with learned potentials and DFT found. Each semilocal method relaxed those, and any hybrid's or VASP's values are single points. A positive binding is a gain. One that breaks or much stretches a bond of the slab counts as reacted, and is used only where no other was found, or where most clusters react. A cluster is heaped if an atom sits on top of others, or stands over 1.2 Å above one and clearly further from the slab, so an upright one counts. Any other is called flat, and can be tilted, puckered or even three-dimensional. Either may be a saddle. This method missed our own marks against measurements. In r²SCAN+rVV10, dimers' binding on metals had a median error of 47% (0.09 eV; always guessing the measured median gives 34%), too strong in 6 of 14, with the right sign in 10 of 11 changes over 0.1 eV. Lone atoms' binding, nearly all on metals, had a median error of 26% (0.53 eV; always guessing the measured median gives 15%), too strong in 21 of 26, with the right sign in 48 of 62 changes over 0.1 eV. Whether the flat cluster of six is the lower gave the observed wetting in 50 of 59 pairs, and wrongly said 'wets' in 9 and 'does not wet' in 0, while guessing that metals alone are wetted gets 50. No nitride, silica or passivated face was among these. The search can miss a form's lowest cluster, and the slab, its mesh or a sheet's cell can be too small. A search of twice the effort from another seed, on 25 random pairs whose surface mostly stays intact, ended over 0.1 eV lower for 8 of 129 structures and as much higher for 1 (by at most 1.2 eV, or 11% of that one's binding against free atoms). It found 6 forms that the first hadn't, and missed 3. With a denser mesh (and a metal one layer thicker) or a wider sheet, the binding per atom of 12 clusters of four against free atoms moved by at most 0.09 eV (2%). Heaped less flat moved by at most 0.11 eV (10% of its mean size), but for one case whose new search missed the lowest heap, by 2.0 eV."], "members": [{"member": "2 atoms", "note": "Its own record lists doubts.", "r²SCAN+rVV10": 0.43, "PBEsol": 0.53, "rev-vdW-DF2": 0.13, "HSE06+D3(BJ)": -0.08}, {"member": "3 atoms", "note": "Its flat form's atoms differ in height by 1.0 Å, so that form isn't a level layer. Its heaped form is an upright chain, and not a compact mound. Its own record lists doubts.", "r²SCAN+rVV10": 1.2, "PBEsol": 1.18, "rev-vdW-DF2": 0.68}, {"member": "4 atoms", "note": "Its own record lists doubts.", "r²SCAN+rVV10": 0.73, "PBEsol": 0.55, "rev-vdW-DF2": 0.47}, {"member": "5 atoms", "note": "Its own record lists doubts.", "r²SCAN+rVV10": 0.66, "PBEsol": 0.59, "rev-vdW-DF2": 0.44}, {"member": "6 atoms", "note": "Its own record lists doubts.", "r²SCAN+rVV10": 0.86, "PBEsol": 0.75, "rev-vdW-DF2": 0.59}], "agreement": {"margin": 0.05, "all methods": {"on_each_member's_sign": {"agree": 4, "disagree": 1}, "on_each_pair's_order": {"agree": 8, "disagree": 0, "too_close_to_tell": 2}}, "PBEsol against r²SCAN+rVV10": {"on_each_member's_sign": {"agree": 5, "disagree": 0}, "on_each_pair's_order": {"agree": 8, "disagree": 0, "too_close_to_tell": 2}, "mean_difference": -0.056, "mean_absolute_difference_as_percent_of_the_mean_size": 12.4, "mean_absolute_difference_in_changes_between_members_as_percent_of_their_mean_size": 37.4}, "rev-vdW-DF2 against r²SCAN+rVV10": {"on_each_member's_sign": {"agree": 5, "disagree": 0}, "on_each_pair's_order": {"agree": 9, "disagree": 0, "too_close_to_tell": 1}, "mean_difference": -0.314, "mean_absolute_difference_as_percent_of_the_mean_size": 40.5, "mean_absolute_difference_in_changes_between_members_as_percent_of_their_mean_size": 36.8}}}, {"quantity": "energy per atom over the bulk metal, in eV", "methods_and_checks": ["Slab DFT in our DFT code, on the lowest flat and heaped clusters that a search with learned potentials and DFT found. Each semilocal method relaxed those, and any hybrid's or VASP's values are single points. A positive binding is a gain. One that breaks or much stretches a bond of the slab counts as reacted, and is used only where no other was found, or where most clusters react. A cluster is heaped if an atom sits on top of others, or stands over 1.2 Å above one and clearly further from the slab, so an upright one counts. Any other is called flat, and can be tilted, puckered or even three-dimensional. Either may be a saddle. This method missed our own marks against measurements. In r²SCAN+rVV10, dimers' binding on metals had a median error of 47% (0.09 eV; always guessing the measured median gives 34%), too strong in 6 of 14, with the right sign in 10 of 11 changes over 0.1 eV. Lone atoms' binding, nearly all on metals, had a median error of 26% (0.53 eV; always guessing the measured median gives 15%), too strong in 21 of 26, with the right sign in 48 of 62 changes over 0.1 eV. Whether the flat cluster of six is the lower gave the observed wetting in 50 of 59 pairs, and wrongly said 'wets' in 9 and 'does not wet' in 0, while guessing that metals alone are wetted gets 50. No nitride, silica or passivated face was among these. The search can miss a form's lowest cluster, and the slab, its mesh or a sheet's cell can be too small. A search of twice the effort from another seed, on 25 random pairs whose surface mostly stays intact, ended over 0.1 eV lower for 8 of 129 structures and as much higher for 1 (by at most 1.2 eV, or 11% of that one's binding against free atoms). It found 6 forms that the first hadn't, and missed 3. With a denser mesh (and a metal one layer thicker) or a wider sheet, the binding per atom of 12 clusters of four against free atoms moved by at most 0.09 eV (2%). Heaped less flat moved by at most 0.11 eV (10% of its mean size), but for one case whose new search missed the lowest heap, by 2.0 eV."], "members": [{"member": "2 atoms", "note": "Its own record lists doubts.", "r²SCAN+rVV10": 1.29, "PBEsol": 1.08, "rev-vdW-DF2": 0.88}, {"member": "3 atoms", "note": "Its flat form's atoms differ in height by 1.0 Å, so that form isn't a level layer. Its heaped form is an upright chain, and not a compact mound. Its own record lists doubts.", "r²SCAN+rVV10": 0.96, "PBEsol": 0.78, "rev-vdW-DF2": 0.67}, {"member": "4 atoms", "note": "Its own record lists doubts.", "r²SCAN+rVV10": 0.91, "PBEsol": 0.78, "rev-vdW-DF2": 0.62}, {"member": "5 atoms", "note": "Its own record lists doubts.", "r²SCAN+rVV10": 0.9, "PBEsol": 0.78, "rev-vdW-DF2": 0.6}, {"member": "6 atoms", "note": "Its own record lists doubts.", "r²SCAN+rVV10": 0.86, "PBEsol": 0.75, "rev-vdW-DF2": 0.56}], "agreement": {"margin": 0.04, "all methods": {"on_each_member's_sign": {"agree": 5, "disagree": 0}, "on_each_pair's_order": {"agree": 4, "disagree": 0, "too_close_to_tell": 6}}, "PBEsol against r²SCAN+rVV10": {"on_each_member's_sign": {"agree": 5, "disagree": 0}, "on_each_pair's_order": {"agree": 4, "disagree": 0, "too_close_to_tell": 6}, "mean_difference": -0.15, "mean_absolute_difference_as_percent_of_the_mean_size": 15.2, "mean_absolute_difference_in_changes_between_members_as_percent_of_their_mean_size": 28.3}, "rev-vdW-DF2 against r²SCAN+rVV10": {"on_each_member's_sign": {"agree": 5, "disagree": 0}, "on_each_pair's_order": {"agree": 8, "disagree": 0, "too_close_to_tell": 2}, "mean_difference": -0.318, "mean_absolute_difference_as_percent_of_the_mean_size": 32.3, "mean_absolute_difference_in_changes_between_members_as_percent_of_their_mean_size": 27.2}}}]}